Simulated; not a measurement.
{"subject": "a clean grain boundary", "material": "RuAl (CsCl type)", "boundary": "Σ25 (430)[001] symmetric tilt boundary", "method": "Plane-wave PAW DFT in our DFT code, at 0 K, without vibrations or spin–orbit coupling. The cell is a periodic bicrystal of 80 atoms, with two equivalent boundaries about 12 Å apart. r²SCAN relaxed its atoms (to 0.01 eV/Å, from a shaken start in place of the program's test for saddles) and its third vector, with the other two held at r²SCAN's bulk lattice. The boundary's energy is the bicrystal's excess over the perfect crystal, on the same k-points in the plane. The work of separation is the energy to part one boundary into two faces in the same repeat, so it has no plastic work and no larger reconstruction. The faces are as the cut leaves them, and may keep part of the boundary. r²SCAN relaxed the faces on a coarser mesh, and their energy is on the bicrystal's. The values in PBEsol and RPBE are single points on r²SCAN's structures, scaled evenly to each method's own bulk volume. The bicrystal's mesh has 80 k-points, a Gaussian smearing of 0.15 eV is extrapolated to none, and the smooth cutoff's middle is 450 eV in r²SCAN, 450 eV in PBEsol and 450 eV in RPBE. The search for lower electronic states was on for these energies.", "search": "Potentials only proposed the structures. 828 trials, many with annealing, varied the grains' slide and the boundary's number of atoms, in repeats of up to 2 coincidence cells, at the crystal's own composition. Most ran on the learned potential NEP89, and the learned potential PET-MAD ranked the best. The first two searches, which were independent, ended on the same energy. r²SCAN relaxed 5 candidates, and this is the lowest that ended soundly, or the simplest within 0.003 J/m² plus 0.7% of it. The cut is the weakest that the potential found among 72 flat and wavy ones, with the two weakest compared in r²SCAN.", "lab_check": "Our energies of conducting compounds' boundaries have no lab check, as we found no usable measurement.", "our_tests": "These are of samples from all our crystals. Of 62 boundaries searched again, about three times as long and from other seeds, 4 fell by 3 to 5% in energy and no other by over 1%. In 30, grains 1.7 times as thick changed the energy by 1.3% on average (at most 6.5%), and the excess volume by 0.03 Å (10% of its mean). Relaxing 13 again, with no symmetry and the program's own tolerances and test for saddles, left 12 within 0.5%, while one grain of the other transformed. On six, VASP's r²SCAN was within 3% of our DFT code's in the work of separation, and in the energy within 4%, or 0.003 J/m² for a twin of 0.02.", "doubts": ["Its work of separation is an upper bound, as a larger repeat or a further search may find a weaker cut.", "Some of these results are doubtful; see the notes after them."], "geometry": {"relation": "The upper grain is the lower one turned by 180° about the boundary's normal.", "disorientation_deg": 16.3, "lower_grain's_directions": {"x": "[001]", "y": "[3-40]"}, "r²SCAN_lattice_constants_A": [2.983, 2.983, 2.983], "in_series": ["symmetric tilt about [001], at 73.7° (the tilt angle, which is 0° on (100))"]}, "boundary_energy_J_m2": {"r²SCAN": 1.488, "PBEsol": 1.487, "RPBE": 1.325}, "work_of_separation_J_m2": {"r²SCAN": 3.68, "PBEsol": 3.92, "RPBE": 3.1}, "agreement": "The methods agree on the sign of the boundary's energy, and span 11% of r²SCAN's value. The methods agree on the sign of the work of separation, and span 22% of r²SCAN's value.", "r²SCAN_form": {"about": "A bond joins unlike atoms within 3.23 Å, so any between like atoms go uncounted. An atom is disturbed if its nearest shells, of twelve or more atoms, lie, as a root mean square, over a tenth of the shortest bond from their places in either grain. A hole's radius is the distance from its middle to the nearest nucleus. Counts are for one boundary.", "excess_volume_A3_per_A2": 0.27, "repeat_in_coincidence_cells": 1, "repeat's_area_A2": 44.5, "the_boundary's_plane_is": "no mirror or glide plane", "disturbed_atoms_per_nm2": 29.2, "net_bonds_missing_per_nm2": 9.0, "bonds_cut_in_separation_per_nm2": 31.5, "shortest_distances_A": {"bicrystal": {"Al–Al": 2.65, "Al–Ru": 2.4, "Ru–Ru": 2.36}, "bulk": {"Al–Al": 2.98, "Al–Ru": 2.58, "Ru–Ru": 2.98}}, "roomiest_hole's_radius_A": {"bicrystal": 2.22, "bulk": 1.67}}, "r²SCAN_sites": {"about": "The 12 most disturbed of the boundary's unlike sites, and then the bulk's.", "columns": ["element", "height_over_the_boundary_A", "in_each_repeat", "bonds", "shortest_bond_A", "mean_bond_A", "voronoi_volume_A3", "bader_charge_e", "moment_muB"], "rows": [["Ru", -1.08, 1, 6, 2.6, 2.68, 14.0, -1.31, 0.07], ["Ru", 1.21, 1, 8, 2.54, 2.8, 14.9, -1.46, -0.15], ["Al", 0.31, 1, 6, 2.4, 2.43, 12.8, 2.09, 0.0], ["Al", -1.13, 1, 8, 2.57, 2.76, 15.8, 1.82, 0.0], ["Al", 1.88, 1, 6, 2.51, 2.53, 14.5, 1.97, 0.0], ["Al", 0.57, 1, 8, 2.58, 2.71, 15.5, 1.86, 0.0], ["Al", -3.21, 1, 8, 2.49, 2.56, 12.9, 2.11, 0.0], ["Ru", -2.37, 1, 6, 2.6, 2.64, 14.9, -1.37, 0.27], ["Ru", -1.48, 1, 8, 2.41, 2.57, 13.5, -2.3, 0.0], ["Ru", 0.24, 1, 8, 2.58, 2.63, 14.3, -2.12, 0.01], ["Ru", 2.17, 1, 8, 2.4, 2.53, 12.8, -2.48, 0.0], ["Ru", 0.27, 1, 8, 2.49, 2.55, 12.8, -2.28, 0.0], ["Ru", "bulk", null, 8, 2.58, 2.58, 13.3, -2.12, 0.0], ["Al", "bulk", null, 8, 2.58, 2.58, 13.3, 2.12, 0.0]]}, "r²SCAN_other_forms": [{"repeat_in_coincidence_cells": 2, "boundary_energy_J_m2": 1.486, "excess_volume_A3_per_A2": 0.21}, {"repeat_in_coincidence_cells": 1, "boundary_energy_J_m2": 1.52, "excess_volume_A3_per_A2": 0.27}], "r²SCAN_structure": {"about": "The relaxed bicrystal, in Cartesian Å. One boundary lies at z = 12.20, and the other at about 0.", "cell": [[2.983, 0.0, 0.0], [0.0, 14.915, 0.0], [0.0, 0.0, 24.406]], "atoms": ["Ru 1.49 12.55 0.24", "Ru 1.49 8.31 0.27", "Al 0.00 10.44 0.28", "Al 0.00 6.32 0.31", "Al 0.00 14.63 0.57", "Ru 1.49 2.01 1.21", "Al 0.00 3.96 1.88", "Ru 1.49 5.99 2.17", "Al 0.00 8.17 2.34", "Ru 1.49 10.28 2.39", "Al 0.00 12.38 2.47", "Ru 1.49 14.47 2.74", "Al 0.00 1.56 3.36", "Ru 1.49 3.62 3.87", "Al 0.00 5.72 4.21", "Ru 1.49 7.86 4.36", "Al 0.00 9.98 4.51", "Ru 1.49 12.09 4.67", "Al 0.00 14.14 4.88", "Ru 1.49 1.27 5.47", "Al 0.00 3.34 5.97", "Ru 1.49 5.44 6.23", "Al 0.00 7.58 6.40", "Ru 1.49 9.70 6.60", "Al 0.00 11.77 6.81", "Ru 1.49 13.87 7.04", "Al 0.00 1.00 7.63", "Ru 1.49 3.01 8.06", "Al 0.00 5.13 8.28", "Ru 1.49 7.27 8.45", "Al 0.00 9.40 8.64", "Ru 1.49 11.50 8.99", "Al 0.00 13.51 8.99", "Ru 1.49 0.61 9.83", "Al 0.00 2.69 10.27", "Ru 1.49 4.78 10.36", "Al 0.00 6.94 10.43", "Ru 1.49 9.18 10.72", "Al 0.00 11.31 11.07", "Ru 1.49 13.50 11.12", "Ru 1.49 2.36 12.44", "Ru 1.49 6.60 12.47", "Al 0.00 4.47 12.49", "Al 0.00 8.59 12.51", "Al 0.00 0.28 12.77", "Ru 1.49 12.91 13.41", "Al 0.00 10.96 14.09", "Ru 1.49 8.92 14.37", "Al 0.00 6.74 14.54", "Ru 1.49 4.64 14.60", "Al 0.00 2.53 14.67", "Ru 1.49 0.44 14.95", "Al 0.00 13.35 15.56", "Ru 1.49 11.30 16.08", "Al 0.00 9.19 16.41", "Ru 1.49 7.06 16.56", "Al 0.00 4.94 16.71", "Ru 1.49 2.83 16.87", "Al 0.00 0.78 17.08", "Ru 1.49 13.65 17.67", "Al 0.00 11.57 18.17", "Ru 1.49 9.48 18.43", "Al 0.00 7.34 18.61", "Ru 1.49 5.21 18.80", "Al 0.00 3.15 19.01", "Ru 1.49 1.04 19.24", "Al 0.00 13.92 19.83", "Ru 1.49 11.90 20.26", "Al 0.00 9.78 20.48", "Ru 1.49 7.64 20.65", "Al 0.00 5.52 20.84", "Ru 1.49 3.42 21.19", "Al 0.00 1.40 21.20", "Ru 1.49 14.30 22.04", "Al 0.00 12.22 22.47", "Ru 1.49 10.14 22.56", "Al 0.00 7.97 22.64", "Ru 1.49 5.74 22.92", "Al 0.00 3.61 23.27", "Ru 1.49 1.41 23.33"]}, "notes_on_the_results": {"doubts": ["The grains are distorted even in their middles (an atom's neighbours lie up to 0.21 Å from their places), so the two boundaries interact. ", "Its other forms may differ from it only in their grains' thickness.", "In r²SCAN the bicrystal is spin-polarised.", "In r²SCAN the cleaved cell is spin-polarised."]}, "run_times": ["search for the boundary's low forms, on the learned potential NEP89 (in LAMMPS) and the learned potential PET-MAD, 2 runs: 371 to 856 s each on 16 vCPUs (AMD EPYC).", "r²SCAN relaxation of the bulk, in our DFT code (2 atoms): 21 s on 16 vCPUs (AMD EPYC).", "r²SCAN relaxation of one form of the boundary, with single points of it and of the perfect crystal, in our DFT code, 4 runs (80 to 84 atoms): 287 to 337 s each on 16 vCPUs (AMD EPYC).", "r²SCAN relaxation of one form of the boundary, with single points of it and of the perfect crystal, in our DFT code (164 atoms): 271 s on 32 vCPUs (AMD EPYC).", "r²SCAN single points of the bicrystal and the perfect crystal, in our DFT code, 2 runs (80 to 84 atoms): 1,267 to 1,939 s each on 16 vCPUs (AMD EPYC).", "search for the weakest cut, on the learned potential PET-MAD (80 atoms): 87 s on 16 vCPUs (Intel Xeon).", "r²SCAN relaxation and single point of the cleaved cell, in our DFT code, 2 runs (80 atoms): 4,876 to 5,272 s each on 16 vCPUs (AMD EPYC).", "PBEsol relaxation of the bulk, in our DFT code (2 atoms): 11 s on 16 vCPUs (AMD EPYC).", "PBEsol single points of the bicrystal and the perfect crystal, in our DFT code (80 atoms): 305 s on 16 vCPUs (AMD EPYC).", "PBEsol single point of the cleaved cell, in our DFT code (80 atoms): 267 s on 16 vCPUs (AMD EPYC).", "RPBE relaxation of the bulk, in our DFT code (2 atoms): 16 s on 16 vCPUs (AMD EPYC).", "RPBE single points of the bicrystal and the perfect crystal, in our DFT code (80 atoms): 330 s on 16 vCPUs (AMD EPYC).", "RPBE single point of the cleaved cell, in our DFT code (80 atoms): 355 s on 16 vCPUs (AMD EPYC).", "r²SCAN single points of the bicrystal and the perfect crystal, in our DFT code (164 atoms): 4,082 s on 32 vCPUs (Intel Xeon)."]}